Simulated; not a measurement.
{"property": "segregation of a dopant, solute or vacancy to a planar fault", "host": "SiC", "host_structure": "zinc-blende", "fault": "extrinsic stacking fault on (1 1 1)", "guest": "S on a site of C, neutral", "series": ["Guests on sites of C at the extrinsic stacking fault on (1 1 1) in zinc-blende SiC"], "definition": "A segregation energy is that of the cell with the guest at a site, less that with it at the reference, 11.6 Å from the fault's middle. A negative one means that the fault binds the guest. The record is for this charge alone, which needn't be the stable one.", "method": "r²SCAN, with plane waves and PAW, in a fixed periodic cell of 240 sites, in which the faults lie 25 Å apart and the guest 10.7 Å from its images. The learned potential PET-MAD, which knows no charge, relaxed 24 starts, with the guest or its neighbours pushed off each site. r²SCAN relaxed every atom, from each ideal site, and from six pushes of the guest or a neighbour, shaken and without symmetry. The plane waves faded out smoothly about a cutoff of 390 eV, with Gaussian smearing of 0.01 eV, and energies are taken to zero width. The k-mesh was 2×2×1, shifted off Γ. The DFT code's search for lower electronic states ran on each final structure, and included magnetic ones. HSE06 and PBEsol repeated the main sites as single points on r²SCAN's structures, at 390 and 390 eV. The structures were scaled by 1.000 for PBEsol, which brings the pure host to that functional's own volume. There is no spin–orbit coupling, and no vibration or temperature. Neighbours are listed out to 2.30 Å, or to 1.22 times the nearest one's distance if that is more.", "known_errors": "No segregation energy has been checked against a measurement. Wider or longer cells moved ten guests' energies by 0.003 eV (3%) on average, and at most by 0.019. A search with about three times the starts, and harder shakes, changed one of 32 cases drawn at random by over 0.01 eV: an interstitial H, by 0.08. None of those guests had a lone pair.", "doubts": ["Some of these results are doubtful; see the notes after them."], "segregation_energy_on_the_site_nearest_the_fault's_middle_eV": {"r2SCAN": 0.794, "HSE06": 0.826, "PBEsol": 0.749}, "agreement": "The methods agree on the sign. They span 0.077, or 10% of their mean size.", "lowest_site_near_the_fault": {"height_ang": -4.1, "segregation_energy_eV": {"r2SCAN": 0.523, "HSE06": 0.546, "PBEsol": 0.504}}, "sites": [{"height_ang": 0.94, "segregation_energy_eV": {"r2SCAN": 0.794, "HSE06": 0.826, "PBEsol": 0.749}, "r2SCAN": {"without_the_guest": {"stacking": "cubic", "neighbours_ang": "4 Si at 1.888", "bader_charge_e": -2.89}, "neighbours_ang": "4 Si at 2.202", "move_off_the_site_ang": 0.02, "bader_charge_e": -1.66, "gap_on_a_mesh_that_misses_the_band_edges_eV": 0.0}}, {"height_ang": -1.57, "segregation_energy_eV": {"r2SCAN": 0.759, "HSE06": 0.793, "PBEsol": 0.726}, "r2SCAN": {"without_the_guest": {"stacking": "hexagonal", "neighbours_ang": "3 Si at 1.885, 1 Si at 1.893", "bader_charge_e": -2.89}, "neighbours_ang": "3 Si at 2.189, 1 Si at 2.223", "move_off_the_site_ang": 0.01, "bader_charge_e": -1.66, "gap_on_a_mesh_that_misses_the_band_edges_eV": 0.0}}, {"height_ang": 3.47, "segregation_energy_eV": {"r2SCAN": 0.56}, "r2SCAN": {"without_the_guest": {"stacking": "hexagonal", "neighbours_ang": "3 Si at 1.885, 1 Si at 1.893", "bader_charge_e": -2.89}, "neighbours_ang": "1 Si at 2.187, 3 Si at 2.200", "move_off_the_site_ang": 0.01, "bader_charge_e": -1.66, "gap_on_a_mesh_that_misses_the_band_edges_eV": 0.0}}, {"height_ang": -4.1, "segregation_energy_eV": {"r2SCAN": 0.523, "HSE06": 0.546, "PBEsol": 0.504}, "r2SCAN": {"without_the_guest": {"stacking": "cubic", "neighbours_ang": "4 Si at 1.888", "bader_charge_e": -2.89}, "neighbours_ang": "3 Si at 2.189, 1 Si at 2.206", "move_off_the_site_ang": 0.02, "bader_charge_e": -1.68, "gap_on_a_mesh_that_misses_the_band_edges_eV": 0.0}}, {"height_ang": 11.01, "segregation_energy_eV": {"r2SCAN": 0.0}, "r2SCAN": {"without_the_guest": {"stacking": "cubic", "neighbours_ang": "4 Si at 1.886", "bader_charge_e": -2.89}, "neighbours_ang": "4 Si at 2.190", "move_off_the_site_ang": 0.01, "bader_charge_e": -1.68, "gap_on_a_mesh_that_misses_the_band_edges_eV": 0.0}}, {"height_ang": -11.64, "role": "the reference", "stands_at_eV": 0.0, "r2SCAN": {"without_the_guest": {"stacking": "cubic", "neighbours_ang": "4 Si at 1.886", "bader_charge_e": -2.89}, "neighbours_ang": "4 Si at 2.190", "move_off_the_site_ang": 0.01, "bader_charge_e": -1.68, "gap_on_a_mesh_that_misses_the_band_edges_eV": 0.0}}], "change_in_the_fault's_energy_for_each_percent_of_those_sites_mJ_per_m2": {"about": "It's an estimate for dilute guests spread at random, with no segregation. One part sums the energies on the 4 atomic planes of C nearest the fault, and is uncertain by about 0.4, from the reference alone. The other is from the fault's own stress, as each per cent changes the lattice by +0.148%, taken as alike along all axes.", "r2SCAN": 53.1, "its_parts": {"from_the_sites": 51.4, "from_the_lattice": 1.7}}, "relaxation_volume_at_the_reference_from_the_cell's_pressure_r2SCAN_ang3": 9.2, "clean_fault_r2SCAN": {"energy_mJ_per_m2": -1.5, "expansion_along_the_normal_ang": 0.015, "volume_for_each_site_ang3": 10.34}, "perfect_crystal_r2SCAN": {"space_group": "F-43m (216)", "unstrained_cell_to_which_the_indices_refer": {"a_ang": 4.356, "b_ang": 4.356, "c_ang": 4.356, "alpha": 90.0, "beta": 90.0, "gamma": 90.0}, "bulk_modulus_at_fixed_shape_and_sites_GPa": 227, "unstrained_gap_eV": 1.72}, "structures_r2SCAN": {"about": "The atoms are those nearest the guest, in Å from it, with z along the fault's normal.", "cell_ang": [[9.241, -5.336, 0.0], [0.0, 10.671, 0.0], [0.0, 0.0, 25.167]], "at_a_height_of_0.94_ang": ["S 0.000 0.000 0.000", "Si 0.003 0.002 -2.201", "Si 1.792 1.035 0.755", "Si -0.005 -2.068 0.757", "Si -1.793 1.030 0.757", "C -1.560 -0.901 -2.525", "C 1.565 -0.901 -2.526", "C 0.002 1.806 -2.526", "C 1.557 -2.696 0.017", "C -1.556 2.697 0.017", "C 1.554 2.700 0.016", "C 3.115 -0.004 0.016", "C -1.562 -2.697 0.017", "C -3.117 -0.004 0.017", "C 1.553 0.896 2.576", "C -0.006 -1.804 2.578", "C -1.565 0.896 2.578", "Si -0.006 -0.004 3.187"], "at_the_reference": ["S 0.000 0.000 0.000", "Si -1.786 -1.031 0.732", "Si 1.789 -1.031 0.730", "Si 0.002 2.065 0.730", "Si 0.000 0.000 -2.191", "C -1.554 -2.698 -0.006", "C 1.556 -2.696 -0.005", "C -3.113 0.003 -0.006", "C -1.557 2.696 -0.005", "C -1.551 -0.895 2.549", "C 1.561 2.697 -0.005", "C 3.116 0.004 -0.005", "C 1.559 0.900 -2.548", "C 1.560 -0.894 2.550", "C 0.005 1.798 2.550", "C -0.002 -1.802 -2.548", "C -1.562 0.900 -2.548"]}, "notes_on_the_results": {"doubts": ["In HSE06 the DFT code warned of excitonic_instability. That is a numerical caution on a cell with little or no gap, and not a finding.", "At some sites the cell has almost no gap, so a level is partly filled, and the guest needn't have the cell's charge."]}, "run_times": ["r²SCAN relaxation of the perfect crystal, in the DFT code (2 atoms): 8 s on 8 vCPUs (AMD EPYC).", "r²SCAN relaxation of a fault, with single points of it and of the perfect crystal, in the DFT code (20 atoms): 52 s on 16 vCPUs (Intel Xeon 6975P-C).", "a search of a guest's sites and forms on the learned potential PET-MAD (240 atoms): 149 s on 16 vCPUs (Intel Xeon).", "r²SCAN runs of the wide cell without a guest, in the DFT code, 2 runs (240 atoms): 14 to 117 s each on 16 vCPUs (AMD EPYC 9755).", "r²SCAN relaxation and single point of a guest at one site, in the DFT code, 42 runs (240 atoms): 167 to 2,219 s each on 16 vCPUs (AMD EPYC, Intel Xeon).", "HSE06 single points on r²SCAN's structures, in the DFT code (240 atoms): 52 s on one H100.", "PBEsol search for the perfect crystal's volume, in the DFT code (2 atoms): 3 s on 8 vCPUs (AMD EPYC).", "PBEsol single points on r²SCAN's structures, in the DFT code, 4 runs (240 atoms): 105 to 325 s each on 16 vCPUs (AMD EPYC, Intel Xeon, Intel Xeon 6975P-C)."]}